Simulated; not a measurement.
{"material": "Fm-3m K₂Te(110) on F-43m CdTe(110)", "family": "junctions of semiconductors and insulators", "design": {"substrate": "CdTe", "film": "K2Te", "fit": 1}, "method": "One abrupt interface between two stoichiometric slabs in vacuum, at 0 K, with the film strained to the substrate. Indices are on the axes of each space group's standard setting. Each crystal was relaxed beforehand in r²SCAN+rVV10 in VASP. The learned potential PET-MAD ranked its faces and endings, and with D3 chose the arrangement, and but for magnetic metals and some other magnets set the film's thinning and inner displacements and each slab's far face, which DFT holds as they are. r²SCAN+rVV10 in our DFT code (PAW, 480 eV, dipole correction) relaxed up to 6 Å on each side of the interface, and the same atoms of each slab alone, for up to three pairs of endings. The values are those of the pair with the highest work of separation less the cost of its two cuts, which is the potential's less what the bare slabs gain in DFT. Band edges are those of the unstrained bulk crystals in HSE06, plus any spin–orbit shift from r²SCAN in VASP, lined up by the atoms' potentials in each slab's middle, and followed to the interface along any field there.", "check_against_measurements": {"summary": "The valence offsets were compared with published measurements on 103 pairs, whatever face was measured, and the conduction offsets on 40, many of them derived from measured gaps. They were 0.91 and 0.93 eV off (root mean square). Half of the valence offsets were within 0.38 eV, but 19 missed by over 1 eV, and the worst by 3.9 eV. Sorted afterwards, those with a face that is said to be made neutral by a partly filled plane, or with a warning of a field, did no better than predicting no change, and those with a gap of over 6 eV were about 1.2 eV off. The work and the dipole are unchecked. About a fifth of the library was added after this comparison: most of its magnets, ordered alloys and semimetals, every crystal of over 24 atoms, and those with Pr, Nd or a noble gas.", "properties": {"valence offset": {"bar": "missed, with a mean error in a change of 0.92 eV, against a bar of 0.35 and 1.76 for predicting no change", "least_change_taken_as_resolved": "0.95 eV"}, "conduction offset": {"bar": "missed, with a mean error in a change of 0.70 eV, against a bar of 0.35 and 1.42 for predicting no change", "least_change_taken_as_resolved": "0.95 eV"}}}, "known_limit": "Our DFT code often warns that a k-mesh, which is shifted off Γ, lacks the crystal's symmetry. For 107 bulk crystals with that warning, the HSE06 gaps were within 0.1 eV of VASP's. Its effect on the slabs is untested.", "warnings": ["Nothing tests how far the two crystals would react in time, or whether this interface could be grown. Other faces, endings or oxygen contents can give very different values."], "substrate": {"formula": "CdTe", "space_group": "F-43m", "lattice_lengths_A": [6.527, 6.527, 6.527], "face": "(110)", "cells_in_the_ending": 1, "outer_planes_before_relaxing": "CdTe, CdTe at 2.3 Å", "on_the_relaxed_bare_face": "each element's outermost atom lies at a depth of 0.0 Å for Te and 0.8 Å for Cd", "hse06_gap_eV": 1.29, "r2scan_rvv10_gap_without_spin_orbit_coupling_eV": 1.17, "spin_orbit_coupling_included": true, "bare_ionisation_energy_eV": 5.45, "bare_electron_affinity_eV": 4.16}, "film": {"formula": "K2Te", "space_group": "Fm-3m", "lattice_lengths_A": [8.131, 8.131, 8.131], "face": "(110)", "cells_in_the_ending": 1, "outer_planes_before_relaxing": "K₂Te, K₂Te at 2.9 Å", "on_the_relaxed_bare_face": "each element's outermost atom lies at a depth of 0.0 Å for K and 0.1 Å for Te", "note": "The lattice lengths are the unstrained crystal's, and the bare levels the strained film's.", "hse06_gap_eV": 2.78, "r2scan_rvv10_gap_without_spin_orbit_coupling_eV": 2.53, "spin_orbit_coupling_included": true, "bare_ionisation_energy_eV": 4.5, "bare_electron_affinity_eV": 1.72}, "fit": "2 cells of K₂Te(110) on 3 of CdTe(110), with [001] along [1-1-2], in 90.4 Å² and 102 atoms; the film is strained by −1.7% and −1.7% in the plane and +1.4% along its normal", "values": {"valence_offset_eV": -0.52, "conduction_offset_eV": 0.97, "work_of_separation_J_per_m2": 0.42, "shortest_distance_across_A": 2.83, "interface_dipole_eV": -1.48, "alignment": "straddling (type I), with the lower conduction edge in CdTe and the higher valence edge in CdTe"}, "standard_errors": {}, "definitions": {"valence_offset_eV": "The film's valence edge less the substrate's.", "conduction_offset_eV": "The film's conduction edge less the substrate's.", "work_of_separation_J_per_m2": "The energy to part the interface into two relaxed slabs, with the film still strained.", "shortest_distance_across_A": "The shortest distance between an atom of the substrate and one of the film.", "interface_dipole_eV": "How far joining raises the film's levels against the substrate's, from where a common vacuum level puts them."}, "search": ["the learned potential PET-MAD, with D3's dispersion, relaxed 32 placings, and has a work of separation of 0.46 J/m² for this one", "CdTe ends, before relaxing and in one cell of its face, in CdTe, CdTe at 2.3 Å", "K₂Te ends, before relaxing and in one cell of its face, in K₂Te, K₂Te at 2.9 Å"], "other_endings": [], "bonding": "shortest distance across 2.83 Å (Te–Cd, the film's atom first); contacts within 1.17 times their covalent radii and 0.7 Å of both atoms' shortest: Te–Cd 2.2 per nm² at 2.83–2.86 Å, K–Te 6.6 per nm² at 3.29–3.87 Å, K–Cd 1.1 per nm² at 3.73 Å", "structure": {"cell_A": [[4.615, 6.527, 0.0], [-9.23, 6.527, 0.0], [0.0, 0.0, 56.0]], "symbols": "Cd Te Cd Te Cd Te Cd Te Cd Te Cd Te Cd Te Cd Te Cd Te Cd Te Cd Te Cd Te Cd Te Cd Te Cd Te Cd Te Cd Te Cd Te Cd Te Cd Te Cd Te Cd Te Cd Te Cd Te Cd Te Cd Te Cd Te Cd Te Cd Te Cd Te K K Te K K Te K K Te K K Te K K Te K K Te K K Te K K Te K K Te K K Te K K Te K K Te K K Te K K Te", "substrate_atoms": 60, "positions_from_the_learned_potential_A": [[-2.31, 10.26, 8.34], [-4.62, 11.57, 7.54], [-4.62, 6.46, 9.96], [-2.31, 8.11, 10.08], [-2.31, 9.79, 12.35], [-4.62, 11.42, 12.35], [-4.62, 13.05, 14.65], [-2.31, 8.16, 14.65], [-2.31, 9.79, 16.96], [-4.62, 11.42, 16.96], [-4.62, 6.53, 19.27], [-2.31, 8.16, 19.27], [-2.31, 9.79, 21.58], [-4.62, 11.42, 21.58], [-4.62, 6.53, 23.88], [-2.31, 8.16, 23.88], [-2.46, 9.64, 26.35], [-4.52, 11.62, 26.42], [-4.74, 6.18, 28.67], [-2.37, 7.89, 28.68], [2.3, 3.73, 8.34], [-0.0, 5.04, 7.54], [-4.62, 12.99, 9.96], [-6.93, 8.11, 10.08], [2.31, 3.26, 12.35], [0.0, 4.9, 12.35], [0.0, 6.53, 14.65], [-6.92, 8.16, 14.65], [2.31, 3.26, 16.96], [0.0, 4.9, 16.96], [0.0, 0.0, 19.27], [-6.92, 8.16, 19.27], [-6.92, 9.79, 21.58], [0.0, 4.9, 21.58], [0.0, 0.0, 23.88], [-6.92, 8.16, 23.88], [-6.64, 9.79, 26.16], [0.1, 4.75, 26.07], [0.03, 0.62, 28.62], [-6.65, 8.36, 28.55], [-2.31, 3.73, 8.34], [-4.62, 5.04, 7.54], [-0.0, 6.46, 9.96], [2.3, 8.11, 10.08], [-2.31, 3.26, 12.35], [-4.62, 4.9, 12.35], [-4.62, 6.53, 14.65], [2.31, 8.16, 14.65], [-2.31, 3.26, 16.96], [-4.62, 4.9, 16.96], [0.0, 6.53, 19.27], [2.31, 8.16, 19.27], [-2.31, 3.26, 21.58], [-4.62, 4.9, 21.58], [0.0, 6.53, 23.88], [2.31, 8.16, 23.88], [-2.42, 3.51, 25.95], [-4.82, 4.88, 26.16], [0.0, 7.05, 27.55], [-2.41, 1.98, 28.25], [-6.36, 7.53, 48.46], [-3.92, 10.98, 48.46], [-5.14, 4.36, 48.39], [-1.66, 9.28, 45.57], [-4.0, 5.98, 45.58], [-5.15, 9.26, 45.67], [-6.28, 7.64, 42.71], [-4.0, 10.87, 42.71], [-5.14, 4.37, 42.71], [-1.67, 9.28, 39.79], [-4.0, 5.98, 39.79], [-5.14, 9.26, 39.79], [-6.28, 7.64, 36.87], [-4.0, 10.87, 36.87], [-5.14, 4.37, 36.88], [-1.67, 9.37, 33.89], [-3.9, 6.01, 34.01], [-5.1, 9.23, 34.05], [-6.58, 7.41, 31.68], [-4.06, 10.4, 30.55], [-4.99, 4.61, 31.03], [-1.75, 4.26, 48.46], [0.69, 7.72, 48.46], [-0.53, 1.09, 48.39], [2.95, 6.01, 45.57], [0.61, 2.71, 45.58], [-0.53, 6.0, 45.67], [-1.67, 4.38, 42.71], [0.61, 7.61, 42.71], [-0.53, 1.1, 42.71], [2.95, 6.01, 39.79], [0.61, 2.71, 39.79], [-0.53, 6.0, 39.79], [-1.67, 4.38, 36.87], [0.61, 7.61, 36.87], [-0.53, 1.1, 36.88], [2.85, 5.8, 34.16], [0.5, 2.7, 33.97], [-0.55, 6.0, 33.89], [-1.54, 4.33, 30.62], [0.56, 7.82, 31.13], [-0.62, 0.57, 31.4]], "relaxed_positions_A": [[-2.31, 10.26, 8.34], [-4.62, 11.57, 7.54], [-4.62, 6.46, 9.96], [-2.31, 8.11, 10.08], [-2.31, 9.79, 12.35], [-4.62, 11.42, 12.35], [-4.62, 13.05, 14.65], [-2.31, 8.16, 14.65], [-2.31, 9.79, 16.96], [-4.62, 11.42, 16.96], [-4.62, 6.53, 19.27], [-2.31, 8.16, 19.27], [-2.31, 9.79, 21.58], [-4.62, 11.42, 21.58], [-4.62, 6.53, 23.88], [-2.31, 8.16, 23.88], [-2.46, 9.64, 26.35], [-4.52, 11.62, 26.41], [-4.75, 6.19, 28.67], [-2.38, 7.9, 28.66], [2.3, 3.73, 8.34], [-0.0, 5.04, 7.54], [-4.62, 12.99, 9.96], [-6.93, 8.11, 10.08], [2.31, 3.26, 12.35], [0.0, 4.9, 12.35], [0.0, 6.53, 14.65], [-6.92, 8.16, 14.65], [2.31, 3.26, 16.96], [0.0, 4.9, 16.96], [0.0, 0.0, 19.27], [-6.92, 8.16, 19.27], [-6.92, 9.79, 21.58], [0.0, 4.9, 21.58], [0.0, 0.0, 23.88], [-6.92, 8.16, 23.88], [-6.64, 9.79, 26.16], [0.1, 4.74, 26.06], [0.03, 0.6, 28.63], [-6.66, 8.37, 28.55], [-2.31, 3.73, 8.34], [-4.62, 5.04, 7.54], [-0.0, 6.46, 9.96], [2.3, 8.11, 10.08], [-2.31, 3.26, 12.35], [-4.62, 4.9, 12.35], [-4.62, 6.53, 14.65], [2.31, 8.16, 14.65], [-2.31, 3.26, 16.96], [-4.62, 4.9, 16.96], [0.0, 6.53, 19.27], [2.31, 8.16, 19.27], [-2.31, 3.26, 21.58], [-4.62, 4.9, 21.58], [0.0, 6.53, 23.88], [2.31, 8.16, 23.88], [-2.43, 3.5, 25.96], [-4.82, 4.89, 26.15], [-0.01, 7.04, 27.53], [-2.42, 1.95, 28.24], [-6.36, 7.52, 48.49], [-3.92, 10.98, 48.49], [-5.14, 4.36, 48.42], [-1.66, 9.28, 45.6], [-4.0, 5.97, 45.61], [-5.14, 9.26, 45.7], [-6.28, 7.64, 42.73], [-4.0, 10.87, 42.73], [-5.14, 4.36, 42.74], [-1.66, 9.27, 39.82], [-4.0, 5.97, 39.82], [-5.14, 9.26, 39.82], [-6.28, 7.64, 36.9], [-4.0, 10.87, 36.9], [-5.14, 4.36, 36.9], [-1.67, 9.37, 33.91], [-3.9, 5.99, 34.02], [-5.1, 9.22, 34.06], [-6.58, 7.41, 31.7], [-4.06, 10.4, 30.57], [-5.0, 4.6, 31.0], [-1.74, 4.26, 48.49], [0.7, 7.72, 48.49], [-0.53, 1.09, 48.42], [2.95, 6.01, 45.6], [0.61, 2.71, 45.61], [-0.53, 6.0, 45.7], [-1.66, 4.38, 42.73], [0.62, 7.61, 42.73], [-0.52, 1.1, 42.74], [2.95, 6.01, 39.82], [0.62, 2.71, 39.82], [-0.52, 5.99, 39.82], [-1.66, 4.38, 36.9], [0.62, 7.61, 36.9], [-0.52, 1.1, 36.9], [2.86, 5.8, 34.2], [0.51, 2.69, 34.0], [-0.54, 5.99, 33.9], [-1.53, 4.32, 30.63], [0.56, 7.8, 31.14], [-0.61, 0.56, 31.42]], "largest_force_eV_per_A": 0.021}, "run_times": ["structure search with the learned potential PET-MAD and D3 (102 atoms): 126 s on 16 vCPUs (AMD EPYC).", "r²SCAN+rVV10 potentials and edges of a bulk crystal in our DFT code, 2 runs (2 to 3 atoms): 4 to 7 s each on 16 vCPUs (AMD EPYC).", "HSE06 band edges of a bulk crystal in our DFT code, 2 runs (2 to 3 atoms): 6 to 9 s each on 16 vCPUs (AMD EPYC).", "r²SCAN+rVV10 relaxation of a slab in our DFT code, 3 runs (42 to 102 atoms): 24 to 206 s each on 16 vCPUs (AMD EPYC).", "r²SCAN+rVV10 single point of a slab in our DFT code, 3 runs (42 to 102 atoms): 27 to 226 s each on 16 vCPUs (AMD EPYC)."]}